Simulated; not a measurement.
{"film": "amorphous In–Ga–Zn oxide (In:Ga:Zn = 4:1:1)", "defect": "one added O", "series": "Added O atoms in amorphous In–Ga–Zn oxide (In:Ga:Zn = 4:1:1), from site to site", "method": "Plane-wave PAW DFT in our DFT code, at the one k-point (¼, ¼, ¼) and at the film's own fixed lattice. r²SCAN found the structures, with the middle of a smooth cutoff at 330 eV in the searches and then at 540 eV. HSE06, DD-PBE0 and HISS are single points at those structures, at 510 eV. DD-PBE0 has 1/ε∞ = 0.257 of exact exchange, by the film's calculated ε∞, and HISS is a double range-separated hybrid. An even number of electrons was relaxed without spin, and then tested for a lower magnetic state in r²SCAN, but in the hybrids only at a peroxide's saddles with a narrow gap. \"HSE06, relaxed\" is no single point, but has each structure converged again in HSE06. At each charge DFT relaxed starting structures about the site. Where a first round of those gave a form of the wanted sort, with an even number of electrons, a learned potential proposed more. The lowest form of that sort was taken, which needn't be the lowest in the cell. Where hops were searched, it then settled, step by step, into any lower minimum that it reaches with its charge kept, either over less than 0.2 eV or, if that minimum is no hop away, by a way no higher than its lowest hop. The film wasn't annealed about it. At −2 the added O is an oxide ion like the rest, and is taken to be the one that is left over when all O are matched to the perfect film's sites by the least movement. At 0 two O are bonded, as a peroxide. The first starts lay within about 3.5 Å of the chosen O, and were followed wherever they relaxed to. The charge −1, which has one hole within 4.2 Å of the added O, was searched from their forms. A single hole counts as trapped if two atoms have at least 0.45 of its spin in r²SCAN, by Hirshfeld's moments. r²SCAN tends to spread a hole, and to distort the film too little about it. It may find none where a hybrid would, and the hybrids' single points may bind one too weakly. That, or a missed form, would make the correlation energy U too low. So a hole was also relaxed in HSE06 directly, with the metals pushed back from one O near the defect, and the spin set there. It began from r²SCAN's lowest minimum, or from the form with no hole, and r²SCAN's starts may include its result. In \"HSE06, relaxed\", levels and comparisons between sites take the lower of the two forms, unless that hole went over 4.2 Å away. Where it's over 0.1 eV the lower, those comparisons leave out the other methods' values that involve this charge, as a film's means always do. They leave out those values in every method where HSE06's hole didn't stay at the defect, and r²SCAN's lies over 0.2 eV above one that spread or went elsewhere. A hop moves the defect by over 1.5 Å, or changes which anions are bonded to each other. It keeps its charge all the way, and in r²SCAN has a barrier back of at least 0.15 eV. Ways on which the charge leaves for a band weren't aimed at, and don't count. An oxide ion often moves by pushing on the next, so any O within 3 Å of it may make that move. But where the spare's own place moves no more than 1.5 Å, it's called a rearrangement, and isn't ranked among the ion's hops. A peroxide's paths were searched without spin, so a lower one on which its two holes part would be missed. A hop's barrier is r²SCAN's highest saddle over the start, with no zero-point energy or correction for images. Where it has several, those within 0.1 eV of that one were tested too, and some lower ones, as where its prefactor is large. So was every saddle at which a peroxide's bond is over 1.6 Å long, or shared with a third O, as the hybrids raise those. Its rate adds the waiting time over any of them that lengthens the wait by a quarter or more in some method. An untested one may still be the slowest. A rate is along that one way, and counts no time in any minimum but the start. A hop's end may fall further. A single hop may be undone, so these aren't the activation energies of diffusion. Climbing-image nudged elastic bands (NEBs) ran towards the likeliest neighbouring minima. A saddle was sought at each hump, and any that converged was relaxed down both sides, until saddles, or NEBs with no hump, joined the two ends, or a few rounds had run. The lowest hops found are given, with each sort of end in turn. Rates are from harmonic transition-state theory with quantum modes and no thermal expansion, times Skodje and Truhlar's tunnelling factor for a parabolic barrier. A prefactor is one saddle's rate divided by exp(−barrier/kT), so it includes the zero-point energy, which the barrier leaves out. Every method's rate has r²SCAN's prefactor, in which any other mode within 15 cm⁻¹ of zero counts as 15. The modes are the whole cell's, at the lower cutoff. Structures and charges are r²SCAN's. A way that was still unjoined after a few rounds of NEBs was dropped, unless those put it under every joined hop, in which case more were run. In, Ga and Zn count as bonded to O, F or N within 2.65, 2.35 and 2.5 Å, and to Cl within 0.35 more. Two anions are bonded within 2.1 Å, or 2.3 with Cl. A metal's count of O leaves out an added O₂. Its bond to O is broken or made if it passes that length by 0.15 Å on both sides.", "film's_making": "The film is modelled by 7 cubic, periodic and stoichiometric cells of 174 atoms, with no surface and no hydrogen of their own. A learned potential cooled each from a melt, at 10 K/ps from 1,900 to 700 K, at no pressure. 1 more of this film's cells was dropped for beginning to crystallise. r²SCAN relaxed the cells to zero pressure, though a cube keeps a shear stress of about 1 GPa, and aged them: it put a vacancy (neutral, and +2) or a proton at each O, or a hydride beside each metal atom, relaxed, undid that and relaxed again, and kept any form that was over 0.04 eV lower with no O–O or metal–metal bond. A wider search can still find lower ones. A sputtered or ALD film isn't made so, and its structure may differ.", "known_errors": "At 14 sites of seven such defects in two compositions, r²SCAN's search was repeated with about twice the starts and paths. Two, of F and Cl in an O's place, found lower starts and hadn't ended. Of the others' 14 lowest barriers, eight stayed within 0.05 eV, and six fell, by 3 to 23%, so a lower hop is often missed. Converged again in cells four times as large, in r²SCAN at the lower cutoff, 13 barriers moved by 0.06 eV (root mean square; 4% of their mean), and one of them by about 20%. Another, which moves 26 atoms, didn't converge there. At the same structures, 94 r²SCAN barriers, none of them O₂'s, differed in VASP by 0.05 eV (root mean square; 4% of their mean), and the oxide ion's by 9%. Against the RPA at the same structures, 131 barriers of F, Cl, N₂ and the oxide ion differed by 8% in r²SCAN, 4% in HSE06, 5% in DD-PBE0 and 14% in HISS (root mean squares, over their mean of 1.3 eV). But 31 of a peroxide were on average 5% under the RPA's in r²SCAN, and 28% over it in HSE06, 33% in DD-PBE0 and 55% in HISS. These defects' prefactors weren't tested, and nor was the harmonic approximation.", "lab_check": "We know of no measured barrier or rate that is surely this defect's, so these values are unchecked.", "cell": {"atoms": "In48 Ga12 Zn12 O102", "side_Å": 13.16, "film's_density_g/cm³": 6.37}, "site": "cell 1, site 140, an O that was chosen at random, apart from its cell's others", "charges": [{"charge": "−2", "start": {"it_is": "an oxide ion", "its_anions": [{"atom": "O", "its_metals_(and_how_many_O_each_has)": "Zn at 1.95 Å (4 O), In at 2.08 Å (6 O), In at 2.09 Å (5 O)", "Bader_charge_e": -1.28}]}, "other_charges'_lowest_forms,_with_electrons_at_the_conduction_edge": {"0": {"away_Å": 4.5, "over_this_start,_with_that_move_but_no_barrier_eV": {"r²SCAN": 0.94, "HSE06": 1.23, "DD-PBE0": 1.89, "HISS": 2.12}}, "−1": {"away_Å": 0.8, "over_this_start,_with_that_move_but_no_barrier_eV": {"HSE06, relaxed": 1.04}}}, "search": "22 relaxations at neighbouring places, 17 NEBs and 18 saddles, some of which may be the same", "hops": [{"hop": "the spare oxide ion moves on", "the_spare's_place_moves,_whichever_O_takes_it,_by_Å": 3.62, "saddles_on_the_way": 1, "film's_change": {"furthest_move": "O by 1.55 Å", "move_over_0.5_Å": "2 O and 2 Zn", "bonds_broken": "2 Zn–O", "bonds_made": "1 In–O and 3 Zn–O"}, "saddle": {"its_unstable_mode_moves_most": "O", "moving_O's_metals": "In at 2.01 Å (6 O), In at 2.04 Å (5 O), Zn at 2.46 Å (5 O)", "atoms_within_3.5_Å_of_the_moving_O_xyz": "O 0.00 0.00 0.00; In -1.43 0.35 -1.36; In 1.64 -0.91 0.79; Zn -1.18 -2.09 0.52; O -1.85 2.01 0.19; O 0.66 -2.67 0.30; O -2.69 -0.92 0.05; Zn -0.48 2.69 1.26; O 2.13 1.20 -2.02; O 3.01 0.67 0.78; O 1.17 -0.86 2.89; O -1.67 0.17 2.90; O -0.36 0.46 -3.33; In -3.04 0.69 1.41", "imaginary_wavenumber_cm⁻¹": 104}, "end": {"it_is": "an oxide ion", "its_anions": [{"atom": "O", "its_metals_(and_how_many_O_each_has)": "Zn at 1.96 Å (4 O), Zn at 2.07 Å (5 O), In at 2.17 Å (5 O), In at 2.19 Å (6 O)", "Bader_charge_e": -1.27}]}, "end_over_the_start_eV": {"r²SCAN": -0.05, "HSE06": 0.01, "DD-PBE0": 0.02, "HISS": 0.11, "HSE06, relaxed": 0.01}, "barrier_eV": {"r²SCAN": 0.58, "HSE06": 0.66, "DD-PBE0": 0.67, "HISS": 0.83, "HSE06, relaxed": 0.65}, "barrier's_range_across_methods": {"eV": 0.25, "percent_of_their_mean": 37}, "zero-point_change_eV": -0.04, "rates": {"100 °C": {"prefactor_THz": 15.0, "log10_of_the_rate_per_second": {"r²SCAN": 5.3, "HSE06": 4.2, "DD-PBE0": 4.1, "HISS": 1.9, "HSE06, relaxed": 4.3}, "range_in_decades": 3.4}, "250 °C": {"prefactor_THz": 12.0, "log10_of_the_rate_per_second": {"r²SCAN": 7.5, "HSE06": 6.7, "DD-PBE0": 6.6, "HISS": 5.1, "HSE06, relaxed": 6.8}, "range_in_decades": 2.4}, "400 °C": {"prefactor_THz": 11.0, "log10_of_the_rate_per_second": {"r²SCAN": 8.7, "HSE06": 8.1, "DD-PBE0": 8.0, "HISS": 6.8, "HSE06, relaxed": 8.2}, "range_in_decades": 1.9}}}, {"hop": "the spare oxide ion moves on", "the_spare's_place_moves,_whichever_O_takes_it,_by_Å": 5.36, "saddles_on_the_way": 1, "film's_change": {"furthest_move": "O by 2.37 Å", "move_over_0.5_Å": "5 O, 1 Zn and 1 In", "bonds_broken": "1 In–O and 2 Zn–O", "bonds_made": "6 In–O and 2 Zn–O"}, "saddle": {"its_unstable_mode_moves_most": "O", "moving_O's_metals": "In at 2.07 Å (6 O), In at 2.08 Å (6 O), Zn at 2.41 Å (5 O)", "atoms_within_3.5_Å_of_the_moving_O_xyz": "O 0.00 0.00 0.00; In -1.27 1.62 0.16; In 1.13 -0.48 -1.67; Zn -1.13 -2.12 -0.08; O -0.56 -1.79 -1.95; O -2.39 0.33 1.40; O 2.40 -1.43 -0.27; O 1.03 -0.37 2.63; Zn -1.68 -0.26 -2.35; Ga 2.25 -1.11 1.49; In 1.16 1.67 2.18; O -0.03 2.77 -1.21; O -2.80 0.99 -1.23; O 2.57 1.01 -1.66; O -0.77 2.38 2.16; O -0.07 0.53 -3.34; O -1.30 -2.55 1.85", "imaginary_wavenumber_cm⁻¹": 128}, "end": {"it_is": "an oxide ion", "its_anions": [{"atom": "O", "its_metals_(and_how_many_O_each_has)": "In at 2.08 Å (6 O), In at 2.16 Å (6 O), In at 2.18 Å (6 O), In at 2.49 Å (6 O)", "Bader_charge_e": -1.31}]}, "end_over_the_start_eV": {"r²SCAN": -0.18, "HSE06": 0.03, "DD-PBE0": 0.04, "HISS": 0.27, "HSE06, relaxed": 0.03}, "barrier_eV": {"r²SCAN": 0.6, "HSE06": 0.83, "DD-PBE0": 0.85, "HISS": 1.17, "HSE06, relaxed": 0.83}, "barrier's_range_across_methods": {"eV": 0.57, "percent_of_their_mean": 67}, "zero-point_change_eV": -0.07, "rates": {"100 °C": {"prefactor_THz": 12.0, "log10_of_the_rate_per_second": {"r²SCAN": 5.0, "HSE06": 1.8, "DD-PBE0": 1.6, "HISS": -2.7, "HSE06, relaxed": 1.9}, "range_in_decades": 7.7}, "250 °C": {"prefactor_THz": 8.5, "log10_of_the_rate_per_second": {"r²SCAN": 7.2, "HSE06": 4.9, "DD-PBE0": 4.7, "HISS": 1.7, "HSE06, relaxed": 5.0}, "range_in_decades": 5.5}, "400 °C": {"prefactor_THz": 7.3, "log10_of_the_rate_per_second": {"r²SCAN": 8.4, "HSE06": 6.6, "DD-PBE0": 6.5, "HISS": 4.1, "HSE06, relaxed": 6.7}, "range_in_decades": 4.3}}}], "barriers_of_the_other_hops_that_were_found,_in_r²SCAN_at_the_lower_cutoff_eV": [0.96, 1.0, 1.07, 1.15], "notes": ["r²SCAN's search also met a minimum 0.17 eV under the start, with the defect 5.3 Å away and 7 of the atoms moved by over 0.5 Å."]}, {"charge": "0", "start": {"it_is": "a peroxide ion", "bonds": ["O–O at 1.487 Å"], "its_anions": [{"atom": "O", "its_metals_(and_how_many_O_each_has)": "In at 2.10 Å (6 O), In at 2.34 Å (6 O), In at 2.54 Å (5 O)", "Bader_charge_e": -0.73}, {"atom": "O", "its_metals_(and_how_many_O_each_has)": "In at 2.20 Å (6 O), In at 2.20 Å (6 O), In at 2.35 Å (6 O)", "Bader_charge_e": -0.73}]}, "other_charges'_lowest_forms,_with_electrons_at_the_conduction_edge": {"−2": {"away_Å": 4.5, "over_this_start,_with_that_move_but_no_barrier_eV": {"r²SCAN": -0.94, "HSE06": -1.23, "DD-PBE0": -1.89, "HISS": -2.12}}}, "search": "36 relaxations at neighbouring places, 17 NEBs and 19 saddles, some of which may be the same", "hops": [{"hop": "the O–O bond passes to another pair of O", "saddles_on_the_way": 3, "film's_change": {"furthest_move": "O by 2.10 Å", "move_over_0.5_Å": "8 O and 1 Zn", "bonds_broken": "3 In–O", "bonds_made": "4 In–O and 1 Zn–O"}, "saddle": {"its_unstable_mode_moves_most": "O", "bonds": ["O–O at 1.950 Å", "O–O at 1.923 Å"], "its_anions": [{"atom": "O", "its_metals_(and_how_many_O_each_has)": "In at 2.16 Å (6 O), In at 2.24 Å (6 O), In at 2.36 Å (6 O)", "Bader_charge_e": -1.05}, {"atom": "O", "its_metals_(and_how_many_O_each_has)": "In at 2.08 Å (5 O), In at 2.11 Å (6 O), In at 2.53 Å (6 O)", "Bader_charge_e": -1.01}, {"atom": "O", "its_metals_(and_how_many_O_each_has)": "In at 2.11 Å (6 O), In at 2.20 Å (6 O)", "Bader_charge_e": -0.68}], "moving_O's_metals": "In at 2.11 Å (6 O), In at 2.20 Å (6 O)", "atoms_within_3.5_Å_of_the_moving_O_xyz": "O 0.00 0.00 0.00; O -1.11 -1.53 -0.36; O 1.48 1.27 -0.05; In 0.23 -0.24 -2.08; In 1.53 -0.29 1.56; In -1.52 1.20 1.86; O -0.29 -0.28 2.69; O -1.72 0.62 -2.02; O 1.89 -2.12 0.33; In -2.98 -0.69 -0.68; O 2.31 -0.70 -2.29; In -0.08 -3.32 0.07; In 0.72 3.29 0.06; O 0.97 1.62 -2.85; O -3.21 0.97 0.68; O -0.45 2.92 1.81", "imaginary_wavenumber_cm⁻¹": 338}, "end": {"it_is": "a peroxide ion", "bonds": ["O–O at 1.485 Å"], "its_anions": [{"atom": "O", "its_metals_(and_how_many_O_each_has)": "In at 2.14 Å (5 O), In at 2.19 Å (6 O)", "Bader_charge_e": -0.7}, {"atom": "O", "its_metals_(and_how_many_O_each_has)": "In at 2.17 Å (6 O), In at 2.34 Å (6 O), In at 2.64 Å (5 O)", "Bader_charge_e": -0.71}]}, "end_over_the_start_eV": {"r²SCAN": 0.3, "HSE06": 0.43, "DD-PBE0": 0.44, "HISS": 0.66}, "barrier_eV": {"r²SCAN": 1.08, "HSE06": 1.51, "DD-PBE0": 1.54, "HISS": 1.91}, "barrier's_range_across_methods": {"eV": 0.83, "percent_of_their_mean": 55}, "zero-point_change_eV": -0.04, "rates": {"100 °C": {"prefactor_THz": 18.0, "log10_of_the_rate_per_second": {"r²SCAN": -1.3, "HSE06": -7.1, "DD-PBE0": -7.5, "HISS": -12.5}, "range_in_decades": 11.2}, "250 °C": {"prefactor_THz": 15.0, "log10_of_the_rate_per_second": {"r²SCAN": 2.8, "HSE06": -1.3, "DD-PBE0": -1.7, "HISS": -5.2}, "range_in_decades": 8.0}, "400 °C": {"prefactor_THz": 14.0, "log10_of_the_rate_per_second": {"r²SCAN": 5.0, "HSE06": 1.9, "DD-PBE0": 1.6, "HISS": -1.2}, "range_in_decades": 6.2}}}], "barriers_of_the_other_hops_that_were_found,_in_r²SCAN_at_the_lower_cutoff_eV": [1.17, 1.26, 1.34, 1.36, 1.4, 1.4, 1.47, 1.66], "notes": ["In r²SCAN, HSE06, DD-PBE0 and HISS, another charge's lowest form lies under the top of every hop that was found, so it may sooner change its charge in a film that has free electrons. Doing so in place may take more.", "At the start, relaxing in HSE06 led to another structure, with a move of 0.9 Å, so that has no value."]}], "note_on_the_runs": "A run of rough relaxations has up to four, with the time of all and the steps of the longest.", "run_times": ["rough r²SCAN relaxations of a search, in our DFT code, 15 runs (175 atoms): 480 to 2,473 s each on 4 vCPUs (AMD EPYC, Intel Xeon).", "rough r²SCAN bands, with their saddles and descents, in our DFT code, 34 runs (175 atoms): 163 to 4,896 s each on 4 vCPUs (AMD EPYC, Intel Xeon).", "r²SCAN saddle search and single point, in our DFT code, 3 runs (175 atoms): 222 to 1,632 s each on 8 vCPUs (AMD EPYC, Intel Xeon).", "single points in HSE06, DD-PBE0, HISS, with the search for lower states, in our DFT code, 6 runs (175 atoms): 707 to 1,067 s each on 16 vCPUs (AMD EPYC, Intel Xeon).", "HSE06 saddle search and single point, in our DFT code, 3 runs (175 atoms): 890 to 1,029 s each on 16 vCPUs (AMD EPYC).", "r²SCAN relaxation and single point, in our DFT code, 3 runs (175 atoms): 263 to 601 s each on 8 vCPUs (AMD EPYC, Intel Xeon).", "HSE06 relaxation and single point, in our DFT code, 3 runs (175 atoms): 491 to 694 s each on 16 vCPUs (AMD EPYC).", "the whole cell's rough r²SCAN force constants, by finite differences, in our DFT code, 3 runs (175 atoms): 214 to 260 s each on one H100.", "the whole cell's rough r²SCAN force constants, by finite differences, in our DFT code, 2 runs (175 atoms): 13,880 to 19,754 s each on 4 vCPUs (AMD EPYC, Intel Xeon)."]}